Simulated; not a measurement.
{"formula": "K5AuO2Br2", "space_group": "Pbam", "property": "Bader charges", "method": {"name": "r²SCAN+rVV10, with Bader's analysis of the density", "program": "our DFT code", "known_error": "In our tests on over 100 crystals, our DFT code's and VASP's mean charges of an element differed by 0.01 e in the median, and by about 0.3 e at most, in perchlorates, where our DFT code's match a calculation with all the electrons."}, "notes": ["A Bader charge is not an oxidation state: in a salt it's usually smaller, and in an alloy it also counts how the atoms share the space.", "Our own script averages the atoms' charges, and gives any maximum of the density on a bond between two like atoms of a non-metal or metalloid to those atoms.", "The values leave out spin–orbit coupling.", "The remaining notes are on the crystal's structure and ground state.", "In our tests on compounds of Rh, Ir, Pd, Pt or Au with oxygen or a halogen, the gap in r²SCAN+rVV10 was typically 30 to 50% narrower than HSE06's, which may itself be too wide."], "structure": {"cell": {"a": 7.007, "b": 13.632, "c": 5.312}, "sites": [["K", "2a", 0, 0, 0], ["K", "4g", 0.1063, 0.2653, 0], ["K", "4h", 0.1784, 0.604, 0.5], ["Au", "2c", 0, 0.5, 0], ["O", "4g", 0.1863, 0.6123, 0], ["Br", "4h", 0.146, 0.8528, 0.5]], "relaxed_in": "r²SCAN+rVV10", "starting_structure": "a guess, made by putting other elements into another crystal's structure, and relaxing or resizing it with learned potentials"}, "values": {"mean_charges_e": {"K": 0.81, "Au": 0.09, "O": -1.25, "Br": -0.83}, "mean_basin_volumes_Å3": {"K": 20.6, "Au": 30.6, "O": 16.7, "Br": 43.3}}, "ground_state": {"method": "r²SCAN+rVV10", "program": "our DFT code", "energy_above_hull_meV_per_atom": 0, "magnetic_order": "none"}, "run_times": {"this_property": ["Our DFT code, r²SCAN+rVV10 single point with Bader charges (20 atoms, 80 k-points): 25 s on 16 vCPUs (Intel Xeon)."]}}